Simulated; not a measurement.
{"material": "AuIn2", "structure_type": "space group Fm-3m", "space_group": "Fm-3m (225)", "method": "Plane-wave PAW DFT, on a perfect, fully ordered crystal. r²SCAN, PBEsol and RPBE each relaxed it at 0 K within its space group, and searched its primitive cell for a lower electronic or magnetic state. Each keeps its own lattice. The main method is r²SCAN, whose lattice and moments any further method takes, with no such search. Spin–orbit coupling is left out unless it's named. The values are thermal means at 295 K over the interpolated bands' Fermi surface, of both spins. ρλ is the resistivity times the mean free path if every state has the same path, and at equal specularity and reflection a lower one usually means that walls and grain boundaries cost less. Its mean is that of the mean conductivity. The ballistic conductance is per area of the named plane. Sheets are counted in the double-zone scheme where the space group sticks bands together. These values have no lab check of their own.", "conventional_cell_by_method": {"r²SCAN": {"a_A": 6.5709}, "PBEsol": {"a_A": 6.5393}, "RPBE": {"a_A": 6.7832}}, "primitive_cell_in_r²SCAN": {"vectors_A": [[0.0, 3.2854, 3.2854], [3.2854, 0.0, 3.2854], [3.2854, 3.2854, 0.0]], "fractional_sites": [["Au", 0.0, 0.0, 0.0], ["In", 0.25, 0.25, 0.25], ["In", 0.75, 0.75, 0.75]]}, "by_method": {"r²SCAN": {"rho_lambda_1e-16_ohm_m2": 11.1, "ballistic_conductance_1e15_S_m2": {"(001)": 0.666, "(110)": 0.667, "(111)": 0.691, "mean over all planes": 0.675}, "area_of_both_spins_per_A2": 27.5, "mean_speed_1e5_m_s": 13.0, "states_per_eV_and_atom": 0.332}, "PBEsol": {"rho_lambda_1e-16_ohm_m2": 11.1, "ballistic_conductance_1e15_S_m2": {"(001)": 0.659, "(110)": 0.668, "(111)": 0.691, "mean over all planes": 0.673}, "area_of_both_spins_per_A2": 27.4, "mean_speed_1e5_m_s": 12.4, "states_per_eV_and_atom": 0.349}, "RPBE": {"rho_lambda_1e-16_ohm_m2": 12.1, "ballistic_conductance_1e15_S_m2": {"(001)": 0.597, "(110)": 0.623, "(111)": 0.643, "mean over all planes": 0.622}, "area_of_both_spins_per_A2": 25.4, "mean_speed_1e5_m_s": 11.8, "states_per_eV_and_atom": 0.359}, "r²SCAN with spin–orbit coupling": {"rho_lambda_1e-16_ohm_m2": 11.6, "ballistic_conductance_1e15_S_m2": {"(001)": 0.639, "(110)": 0.642, "(111)": 0.667, "mean over all planes": 0.649}, "area_of_both_spins_per_A2": 26.5, "mean_speed_1e5_m_s": 12.2, "states_per_eV_and_atom": 0.334}, "LAK": {"rho_lambda_1e-16_ohm_m2": 11.4, "ballistic_conductance_1e15_S_m2": {"(001)": 0.658, "(110)": 0.643, "(111)": 0.67, "mean over all planes": 0.657}, "area_of_both_spins_per_A2": 26.8, "mean_speed_1e5_m_s": 13.5, "states_per_eV_and_atom": 0.314}, "TASK": {"rho_lambda_1e-16_ohm_m2": 11.1, "ballistic_conductance_1e15_S_m2": {"(001)": 0.665, "(110)": 0.666, "(111)": 0.689, "mean over all planes": 0.674}, "area_of_both_spins_per_A2": 27.5, "mean_speed_1e5_m_s": 13.8, "states_per_eV_and_atom": 0.309}, "HSE06": {"rho_lambda_1e-16_ohm_m2": 11.0, "ballistic_conductance_1e15_S_m2": {"(001)": 0.679, "(110)": 0.676, "(111)": 0.701, "mean over all planes": 0.685}, "area_of_both_spins_per_A2": 27.9, "mean_speed_1e5_m_s": 14.2, "states_per_eV_and_atom": 0.303}}, "mean_rho_lambda": {"range_across_methods_as_percent_of_their_mean": 9.8, "over_copper's_in_the_same_functional": {"r²SCAN": 1.69, "PBEsol": 1.71, "RPBE": 1.74, "r²SCAN with spin–orbit coupling": 1.76, "LAK": 1.73, "TASK": 1.69, "HSE06": 1.66}}, "sheets_in_r²SCAN_at_0_K_with_at_least_1_percent_of_the_area": [{"copies": 1, "form": "open", "percent_of_the_area": 50.0, "mean_speed_1e5_m_s": 11.7}, {"copies": 1, "form": "open", "percent_of_the_area": 35.0, "mean_speed_1e5_m_s": 16.5}, {"copies": 1, "form": "closed, around holes", "percent_of_the_area": 5.3, "mean_speed_1e5_m_s": 7.56}, {"copies": 3, "form": "closed, around electrons", "percent_of_the_area": 9.9, "mean_speed_1e5_m_s": 9.23}], "percent_of_the_projected_states_within_0.1_eV_of_the_Fermi_level_in_r²SCAN": {"Au s": 3, "Au p": 5, "Au d": 9, "In s": 23, "In p": 60, "In d": 1}, "run_times": ["r²SCAN relaxation of the crystal, with a search for lower electronic states, in the DFT code (3 atoms): 21 s on 32 vCPUs (AMD EPYC 9755).", "PBEsol relaxation of the crystal, with a search for lower electronic states, in the DFT code (3 atoms): 45 s on 32 vCPUs (Intel Xeon).", "RPBE relaxation of the crystal, with a search for lower electronic states, in the DFT code (3 atoms): 45 s on 32 vCPUs (Intel Xeon).", "r²SCAN Fermi surface, in the DFT code (3 atoms): 17 s on 16 vCPUs (Intel Xeon).", "PBEsol Fermi surface, in the DFT code (3 atoms): 7 s on 16 vCPUs (Intel Xeon 6975P-C).", "RPBE Fermi surface, in the DFT code (3 atoms): 5 s on 16 vCPUs (AMD EPYC 9755).", "r²SCAN with spin–orbit coupling Fermi surface, in the DFT code (3 atoms): 22 s on 16 vCPUs (Intel Xeon Platinum 8259CL).", "LAK Fermi surface, in the DFT code (3 atoms): 10 s on 16 vCPUs (Intel Xeon).", "TASK Fermi surface, in the DFT code (3 atoms): 8 s on 16 vCPUs (Intel Xeon 6975P-C).", "HSE06 Fermi surface, in the DFT code (3 atoms): 20 s on 16 vCPUs (Intel Xeon)."]}